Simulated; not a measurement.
{"formula": "Ba7Ta2Nb4O21", "space_group": "R-3m", "property": "plasma frequency and Fermi velocity", "method": {"name": "r²SCAN", "program": "The DFT code and BoltzTraP2 26.3.1", "known_error": "In our tests on 28 metals, its plasma frequencies missed the measured ones by 13% in the median and were mostly too high, most of all in the magnets Fe and FeSn, at 1.7 and 2.6 times the measured."}, "notes": ["BoltzTraP2 interpolated the bands from 6272 irreducible k-points. The sums over the Fermi surface are at 300 K, without spin–orbit coupling. The plasma frequency is Drude's, unscreened. All electrons are taken to have one mean free path λ, which isn't calculated. Correlations that make electrons heavier are left out.", "These are the figures of the magnetic order that is given, and can change much with that order.", "The remaining notes are on the crystal's structure and ground state.", "Without a U, r²SCAN can turn an insulating oxide or halide with moments into a metal.", "r²SCAN can give a metal moments that are too large, or that the real one lacks, and can choose the wrong order."], "caution": "Some of these results are doubtful; see the notes after them.", "values": {"plasma_frequency_eV": 1.79, "rms_fermi_velocity_1e5_m_per_s": 3.53, "resistivity_times_mean_free_path_1e-16_ohm_m2": 58.1, "lowest_plasma_frequency_eV": 0.02, "highest_plasma_frequency_eV": 2.19, "resistivity_times_mean_free_path_along_best_axis_1e-16_ohm_m2": 38.7, "resistivity_times_mean_free_path_along_worst_axis_1e-16_ohm_m2": null, "spin_polarisation_of_current_percent": 24}, "structure": {"cell": {"a": 5.805, "c": 49.665}, "sites": [["Ba", "3a", 0, 0, 0], ["Ba", "6c", 0, 0, 0.1498], ["Ba", "6c", 0, 0, 0.2355], ["Ba", "6c", 0, 0, 0.3819], ["Ta", "6c", 0, 0, 0.0722], ["Nb", "6c", 0, 0, 0.31], ["Nb", "6c", 0, 0, 0.4562], ["O", "9e", 0.5, 0, 0], ["O", "18h", 0.1634, 0.8366, 0.4731], ["O", "18h", 0.1644, 0.8356, 0.0931], ["O", "18h", 0.1642, 0.8358, 0.953]], "relaxed_in": "r²SCAN", "starting_structure": "a guess, made by putting other elements into another crystal's structure, and relaxing or resizing it with learned potentials"}, "ground_state": {"method": "r²SCAN", "program": "dft", "energy_above_hull_meV_per_atom": 5, "magnetic_order": "ferromagnetic", "kind_of_order_is_decided_in_this_method": false}, "notes_on_the_results": {"notes": ["The plasma frequency is 2.19 eV in the ab plane and 0.02 along c, with a root mean square of 1.79.", "The resistivity times λ is 38.7 × 10⁻¹⁶ Ω m² in the ab plane and over 100000 along c, with a harmonic mean of 58.1. A product of over 999 isn't given as a value, since it is only rough, and the k-mesh's noise can make it far too low.", "The mean plasma frequency is 1.41 eV for the majority spin and 1.10 eV for the minority spin, which add in squares. In these sums the two spins have 0.05 and 0.09 states per eV and atom, with root-mean-square velocities of 4.63 and 2.72 × 10⁵ m/s. With one relaxation time, the current's spin polarisation is 24%, in favour of the majority spin.", "A plasma frequency under 0.2 eV may be mostly the k-mesh's noise.", "The remaining notes are on the crystal's structure and ground state.", "The magnetic order is undecided, since the lowest states are too close to rank with confidence.", "The ground state's Fermi level lies about 0.6 eV above a gap of about 2.6 eV, with 2 electrons between them for every 34 atoms."]}, "run_times": {"this_property": ["r²SCAN single point with band energies, 25 runs (34 atoms, 242 k-points, spin-polarised): from 41 s (bands at 21 k-points) to 7.5 min (bands at 619 k-points) on 16 vCPUs (AMD EPYC), summing to 2.0 h.", "BoltzTraP2, band interpolation and Boltzmann transport, 6 runs (34 atoms, 6 bands): from 4 s (21 irreducible k-points) to 50 s (2,475 irreducible k-points) on 4 vCPUs (AMD EPYC), summing to 78 s.", "BoltzTraP2, band interpolation and Boltzmann transport (34 atoms, 6 bands, 6,272 irreducible k-points): 2.2 min on 32 vCPUs (Intel Xeon).", "Together these used 33 vCPU-hours."]}}